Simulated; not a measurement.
{"material": "Cmcm ZrSi₂(010) on Pnma La₂S₃(100)", "family": "metals on semiconductors and insulators", "design": {"substrate": "La2S3", "film": "ZrSi2", "fit": 1}, "method": "Our DFT code. r²SCAN+rVV10 with PAW at 480 eV and a dipole correction, on two stoichiometric slabs that meet at one interface, in vacuum. A metal's slab is about 12 Å thick, and another's about 18 to 22 Å, or less in the densest crystals. The learned potential PET-MAD, with D3, thins the strained film, relaxes each slab's far face, and searches the placings of a few stored endings. It moves a magnetic metal, and some other magnets, only as a whole, and those thin as a usual metal does. For up to three pairs of endings, DFT then relaxes up to 6 Å on each side of the interface, with the rest of the film rigid, and the same atoms of each slab alone. The values are those of the pair with the highest work of separation less the cost of its two cuts, which is the potential's less what the bare slabs gain in DFT. Band edges are the unstrained bulk crystals' in HSE06, plus spin–orbit shifts from r²SCAN in VASP where an element is as heavy as Cu (in a magnet, only with Se, Br, Te or I). They are lined up by the atoms' potentials in each slab's middle, and followed to the interface along any field there. Where a metal's carriers enter r²SCAN's own bands, they are read just behind the relaxed atoms. The crystals were relaxed once beforehand in VASP's r²SCAN+rVV10, and PET-MAD ranked their faces.", "check_against_measurements": {"summary": "The barriers were compared with published measurements on 249 pairs, whatever face was measured and with a pair's two barriers related by its measured gap, and were 0.45 eV off for electrons and 0.53 for holes (root mean square), with the largest misses on wide gaps. Their differences between two substrates under one metal beat predicting none, though for electrons only narrowly without the gaps of over 5 eV, but those between two metals on one substrate didn't: they were 0.44 eV off against 0.38, though 70% of those measured at 0.2 eV or more had the right sign. The works were compared with those of 62 pairs, mostly from liquid drops on ceramics or glass and then raised by 28% (the median by which the solid metals' calculated surface energies exceed their liquids' measured surface tensions), and were 0.76 J/m² too high on average, most of all on nitrides, SiC and diamond, and their differences were worse than predicting none (1.04 against 0.54 J/m²). The dipole is unchecked. Where two metals' barriers were calculated to differ by 0.65 eV or more, the measured difference was typically a third of that, so a ranking of metals is the calculation's, and may not hold in real contacts. The 25 electron barriers that were calculated at 0.6 eV or less, with 1.5 eV or more for holes, were 0.5 eV too low on average. About a fifth of the library was added after this comparison: most of its magnets, ordered alloys and semimetals, every crystal of over 24 atoms, and those with Pr, Nd or a noble gas. Eleven electron barriers with those metals, seven of them Cr's, were then 0.77 eV off, or 0.43 without Cr on BN, which was 2.2 eV too low. Three more were stopped unfinished.", "properties": {"electron barrier": {"bar": "missed, with an error in a change of substrate of 0.63 eV, against a bar of 0.40 and 1.31 for predicting no change", "least_change_taken_as_resolved": "0.65 eV"}, "hole barrier": {"bar": "missed, with an error in a change of substrate of 0.80 eV, against a bar of 0.40 and 1.71 for predicting no change", "least_change_taken_as_resolved": "0.8 eV"}}, "failed": {"a barrier's change between two metals on one substrate": "an error of 0.44 eV, against a bar of 0.40 and 0.38 for predicting no change", "work of separation": "an error in a change of 1.04 J/m², against a bar of 0.45 and 0.54 for predicting no change"}}, "known_limit": "Against measurements of liquid metals on crystals with a gap, this method's works of separation did worse than predicting no change. They are those of ideal, clean faces, and can be many times the measured ones, above all on diamond, SiC and nitrides.", "no_result": "The band edges of bulk La₂S₃ couldn't be calculated, so no DFT was run on the interface. The electrons did not reach self-consistency.", "run_times": ["r²SCAN+rVV10 potentials and edges of a bulk crystal in our DFT code (20 atoms): 9 s on 16 vCPUs (AMD EPYC).", "HSE06 band edges of a bulk crystal in our DFT code (20 atoms): 6 s on 60 vCPUs (AMD EPYC).", "a step, with no result: 318 s on 16 vCPUs (AMD EPYC).", "structure search with the learned potential PET-MAD and D3 (240 atoms): 634 s on 16 vCPUs (AMD EPYC)."]}